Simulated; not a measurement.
{"material": "Fddd Ag₂SO₄(011) on P-4m2 Si₃Ge(110) [diamond structure (100)]", "family": "junctions of semiconductors and insulators", "design": {"substrate": "Si3Ge", "film": "Ag2SO4", "fit": 1}, "method": "One abrupt interface between two stoichiometric slabs in vacuum, at 0 K, with the film strained to the substrate. Indices are on the axes of each space group's standard setting. Each crystal was relaxed beforehand in r²SCAN+rVV10 in VASP. The learned potential PET-MAD ranked its faces and endings, and with D3 chose the arrangement, and but for magnetic metals and some other magnets set the film's thinning and inner displacements and each slab's far face, which DFT holds as they are. r²SCAN+rVV10 in our DFT code (PAW, 480 eV, dipole correction) relaxed up to 6 Å on each side of the interface, and the same atoms of each slab alone, for up to three pairs of endings. The values are those of the pair with the highest work of separation less the cost of its two cuts, which is the potential's less what the bare slabs gain in DFT. Band edges are those of the unstrained bulk crystals in HSE06, plus any spin–orbit shift from r²SCAN in VASP, lined up by the atoms' potentials in each slab's middle, and followed to the interface along any field there.", "check_against_measurements": {"summary": "The valence offsets were compared with published measurements on 103 pairs, whatever face was measured, and the conduction offsets on 40, many of them derived from measured gaps. They were 0.91 and 0.93 eV off (root mean square). Half of the valence offsets were within 0.38 eV, but 19 missed by over 1 eV, and the worst by 3.9 eV. Sorted afterwards, those with a face that is said to be made neutral by a partly filled plane, or with a warning of a field, did no better than predicting no change, and those with a gap of over 6 eV were about 1.2 eV off. The work and the dipole are unchecked. About a fifth of the library was added after this comparison: most of its magnets, ordered alloys and semimetals, every crystal of over 24 atoms, and those with Pr, Nd or a noble gas.", "properties": {"valence offset": {"bar": "missed, with a mean error in a change of 0.92 eV, against a bar of 0.35 and 1.76 for predicting no change", "least_change_taken_as_resolved": "0.95 eV"}, "conduction offset": {"bar": "missed, with a mean error in a change of 0.70 eV, against a bar of 0.35 and 1.42 for predicting no change", "least_change_taken_as_resolved": "0.95 eV"}}}, "known_limit": "Our DFT code often warns that a k-mesh, which is shifted off Γ, lacks the crystal's symmetry. For 107 bulk crystals with that warning, the HSE06 gaps were within 0.1 eV of VASP's. Its effect on the slabs is untested.", "warnings": ["Under this face, Si₃Ge's ordered cell has planes with unlike shares of Si and Ge, where a random alloy's are alike. So its bare levels and the values belong to this ordering and ending, and needn't be the alloy's.", "Si₃Ge is a small ordered cell, which stands for a crystal whose mixed atoms are usually disordered. Its gap and band edges may differ from a random one's by a few tenths of an eV.", "Nothing tests how far the two crystals would react in time, or whether this interface could be grown. Other faces, endings or oxygen contents can give very different values."], "caution": "Some of these results are doubtful; see the notes after them.", "substrate": {"formula": "Si3Ge", "space_group": "P-4m2", "lattice_lengths_A": [3.868, 3.868, 5.496], "face": "(110)", "cells_in_the_ending": 1, "outer_planes_before_relaxing": "Si, SiGe at 1.4 Å, Si₂ at 2.7 Å (the cut goes through a plane of Si₂, and leaves it partly filled, with Si)", "on_the_relaxed_bare_face": "each element's outermost atom lies at a depth of 0.0 Å for Si and 1.1 Å for Ge", "hse06_gap_eV": 0.82, "r2scan_rvv10_gap_without_spin_orbit_coupling_eV": 0.47, "spin_orbit_coupling_included": true, "bare_ionisation_energy_eV": 4.95, "bare_electron_affinity_eV": 4.12}, "film": {"formula": "Ag2SO4", "space_group": "Fddd", "lattice_lengths_A": [5.774, 10.155, 12.617], "face": "(011)", "cells_in_the_ending": 1, "outer_planes_before_relaxing": "Ag₂O₂, S₂O₄ at 1.4 Å, Ag₂O₂ at 2.8 Å", "on_the_relaxed_bare_face": "each element's outermost atom lies at a depth of 0.0 Å for O, 0.3 Å for Ag and 1.2 Å for S", "note": "The lattice lengths are the unstrained crystal's, and the bare levels the strained film's.", "hse06_gap_eV": 3.16, "r2scan_rvv10_gap_without_spin_orbit_coupling_eV": 1.77, "spin_orbit_coupling_included": true, "bare_ionisation_energy_eV": 6.95, "bare_electron_affinity_eV": 3.79}, "fit": "2 cells of Ag₂SO₄(011) on 3 of Si₃Ge(110), with [100] along [001], in 90.2 Å² and 260 atoms; the film is strained by +1.3% and −4.8% in the plane and +3.2% along its normal", "values": {"valence_offset_eV": -2.22, "conduction_offset_eV": 0.12, "work_of_separation_J_per_m2": 1.58, "shortest_distance_across_A": 1.74, "interface_dipole_eV": -0.21, "alignment": "between types I and II, as the two conduction edges are nearly level"}, "standard_errors": {}, "definitions": {"valence_offset_eV": "The film's valence edge less the substrate's.", "conduction_offset_eV": "The film's conduction edge less the substrate's.", "work_of_separation_J_per_m2": "The energy to part the interface into two relaxed slabs, with the film still strained.", "shortest_distance_across_A": "The shortest distance between an atom of the substrate and one of the film.", "interface_dipole_eV": "How far joining raises the film's levels against the substrate's, from where a common vacuum level puts them."}, "search": ["the learned potential PET-MAD, with D3's dispersion, relaxed 32 placings, and has a work of separation of 1.71 J/m² for this one", "Si₃Ge ends, before relaxing and in one cell of its face, in Si, SiGe at 1.4 Å, Si₂ at 2.7 Å (the cut goes through a plane of Si₂, and leaves it partly filled, with Si)", "Ag₂SO₄ ends, before relaxing and in one cell of its face, in Ag₂O₂, S₂O₄ at 1.4 Å, Ag₂O₂ at 2.8 Å", "Si₃Ge's indices are on its ordered cell's axes, and its (110) is the (100) face of its parent diamond structure", "the far face of Si₃Ge, away from the interface, is capped with hydrogen, which the count of atoms includes"], "other_endings": [], "bonding": "shortest distance across 1.74 Å (O–Si, the film's atom first); contacts within 1.17 times their covalent radii and 0.7 Å of both atoms' shortest: O–Si 3.3 per nm² at 1.74–1.76 Å, Ag–Si 3.3 per nm² at 2.43–2.49 Å, Ag–Ge 4.4 per nm² at 2.57–2.93 Å", "structure": {"cell_A": [[0.0, 5.496, 0.0], [-16.411, 0.0, 0.0], [0.0, 0.0, 60.48]], "symbols": "Si Ge Si Si Si Ge Si Si Si Ge Si Si Si Ge Si Si Si Ge Si Si Si Ge Si Si Si Ge Si Si Si Ge Si Si Si Ge Si Si H H H H Si Ge Si Si Si Ge Si Si Si Ge Si Si Si Ge Si Si Si Ge Si Si Si Ge Si Si Si Ge Si Si Si Ge Si Si Si Ge Si Si H H H H Si Ge Si Si Si Ge Si Si Si Ge Si Si Si Ge Si Si Si Ge Si Si Si Ge Si Si Si Ge Si Si Si Ge Si Si Si Ge Si Si H H H H Ag Ag O O O O S S O O O O Ag Ag Ag Ag O O O O S S O O O O Ag Ag Ag Ag O O O O S S O O O O Ag Ag Ag Ag O O O O S S O O O O Ag Ag Ag Ag O O O O S S O O O O Ag Ag Ag Ag O O O O S S O O O O Ag Ag Ag Ag O O O O S S O O O O Ag Ag Ag Ag O O O O S S O O O O Ag Ag Ag Ag O O O O S S O O O O Ag Ag Ag Ag O O O O S S O O O O Ag Ag", "substrate_atoms": 120, "positions_from_the_learned_potential_A": [[-6.9, 1.4, 8.29], [-11.01, 0.07, 9.65], [-8.16, 2.71, 9.71], [-9.59, 1.4, 11.03], [-6.82, 4.1, 11.03], [-8.21, 5.49, 12.39], [-10.93, 2.76, 12.41], [-6.84, 1.41, 13.76], [-9.57, 4.09, 13.77], [-10.94, 0.0, 15.13], [-8.21, 2.75, 15.13], [-9.57, 1.4, 16.5], [-6.84, 4.09, 16.5], [-8.21, 0.0, 17.87], [-10.94, 2.75, 17.87], [-6.84, 1.4, 19.24], [-9.57, 4.09, 19.24], [-10.94, 0.0, 20.6], [-8.21, 2.75, 20.6], [-9.57, 1.4, 21.97], [-6.84, 4.09, 21.97], [-8.21, 0.0, 23.34], [-10.94, 2.75, 23.34], [-6.84, 1.4, 24.71], [-9.57, 4.09, 24.71], [-10.94, 0.0, 26.08], [-8.21, 2.75, 26.08], [-9.57, 1.4, 27.42], [-6.8, 4.05, 27.45], [-8.2, 5.46, 28.74], [-10.96, 2.73, 28.76], [-6.9, 1.33, 30.18], [-9.6, 4.1, 30.09], [-10.89, 0.04, 31.5], [-8.46, 2.56, 31.43], [-7.04, 3.81, 32.74], [-7.76, 0.55, 7.43], [-6.04, 2.25, 7.42], [-10.17, 4.77, 8.67], [-8.98, 3.56, 8.81], [-1.43, 1.4, 8.29], [-5.54, 0.07, 9.65], [-2.69, 2.71, 9.71], [-4.12, 1.4, 11.03], [-1.34, 4.1, 11.03], [-2.74, 5.49, 12.39], [-5.46, 2.76, 12.41], [-1.37, 1.41, 13.76], [-4.1, 4.09, 13.77], [-5.47, 0.0, 15.13], [-2.74, 2.75, 15.13], [-4.1, 1.4, 16.5], [-1.37, 4.09, 16.5], [-2.74, 0.0, 17.87], [-5.47, 2.75, 17.87], [-1.37, 1.4, 19.24], [-4.1, 4.09, 19.24], [-5.47, 0.0, 20.6], [-2.74, 2.75, 20.6], [-4.1, 1.4, 21.97], [-1.37, 4.09, 21.97], [-2.74, 0.0, 23.34], [-5.47, 2.75, 23.34], [-1.37, 1.4, 24.71], [-4.1, 4.09, 24.71], [-5.47, 0.0, 26.08], [-2.74, 2.75, 26.08], [-4.1, 1.4, 27.5], [-1.4, 4.12, 27.46], [-2.75, 5.49, 28.93], [-5.46, 2.74, 28.91], [-1.3, 1.49, 30.18], [-4.11, 4.07, 30.4], [-5.62, 0.01, 31.74], [-2.62, 2.7, 31.72], [-1.43, 4.46, 32.75], [-2.29, 0.55, 7.43], [-0.57, 2.25, 7.42], [-4.7, 4.77, 8.67], [-3.51, 3.56, 8.81], [-12.37, 1.4, 8.29], [-0.07, 0.07, 9.65], [-13.64, 2.71, 9.71], [-15.06, 1.4, 11.03], [-12.29, 4.1, 11.03], [-13.68, 5.49, 12.39], [-16.4, 2.76, 12.41], [-12.31, 1.41, 13.76], [-15.04, 4.09, 13.77], [0.0, 0.0, 15.13], [-13.68, 2.75, 15.13], [-15.04, 1.4, 16.5], [-12.31, 4.09, 16.5], [-13.68, 0.0, 17.87], [0.0, 2.75, 17.87], [-12.31, 1.4, 19.24], [-15.04, 4.09, 19.24], [0.0, 0.0, 20.6], [-13.68, 2.75, 20.6], [-15.04, 1.4, 21.97], [-12.31, 4.09, 21.97], [-13.68, 0.0, 23.34], [0.0, 2.75, 23.34], [-12.31, 1.4, 24.71], [-15.04, 4.09, 24.71], [0.0, 0.0, 26.08], [-13.68, 2.75, 26.08], [-15.05, 1.41, 27.43], [-12.31, 4.08, 27.41], [-13.67, 5.47, 28.77], [-16.39, 2.8, 28.78], [-12.32, 1.38, 30.12], [-15.0, 4.1, 30.19], [-16.23, 0.17, 31.51], [-13.64, 2.7, 31.53], [-11.87, 3.73, 32.67], [-13.23, 0.55, 7.43], [-11.51, 2.25, 7.42], [-15.64, 4.77, 8.67], [-14.45, 3.56, 8.81], [-1.94, 0.83, 52.76], [-6.04, 2.31, 52.76], [-0.97, 4.43, 53.06], [-5.07, 4.2, 53.06], [-6.54, 0.33, 52.0], [-2.44, 2.81, 52.0], [-1.18, 3.6, 51.86], [-5.28, 5.03, 51.87], [-8.23, 2.67, 51.71], [-4.13, 0.46, 51.72], [-5.39, 4.21, 50.62], [-1.29, 4.42, 50.62], [-3.93, 2.32, 50.18], [-8.02, 0.81, 50.18], [-7.32, 3.59, 49.34], [-3.21, 5.02, 49.34], [-5.84, 1.73, 48.9], [-1.74, 1.4, 48.9], [-3.1, 3.07, 47.81], [-7.16, 0.02, 47.81], [-5.95, 0.88, 47.69], [-1.87, 2.25, 47.69], [-4.72, 0.05, 47.57], [-0.66, 3.11, 47.57], [-1.98, 1.4, 46.47], [-6.09, 1.71, 46.47], [-0.64, 4.99, 46.13], [-4.74, 3.65, 46.13], [-3.96, 0.89, 45.16], [-8.05, 2.22, 45.16], [-2.62, 4.47, 44.82], [-6.7, 4.16, 44.82], [-8.08, 0.33, 43.72], [-3.93, 2.77, 43.73], [-2.73, 3.62, 43.6], [-6.84, 5.0, 43.6], [-1.5, 2.8, 43.49], [-5.64, 0.36, 43.49], [-6.96, 4.15, 42.39], [-2.87, 4.46, 42.39], [-5.62, 2.24, 42.05], [-1.52, 0.9, 42.05], [-0.73, 3.64, 41.08], [-4.82, 4.97, 41.08], [-7.6, 1.72, 40.74], [-3.48, 1.41, 40.74], [-4.85, 3.07, 39.64], [-0.71, 0.02, 39.64], [-7.71, 0.88, 39.52], [-3.62, 2.25, 39.52], [-6.48, 0.05, 39.41], [-2.41, 3.11, 39.4], [-3.71, 1.4, 38.3], [-7.83, 1.72, 38.29], [-2.19, 5.02, 37.93], [-6.43, 3.67, 37.89], [-5.56, 0.97, 37.02], [-1.63, 2.22, 37.01], [-4.17, 4.34, 36.98], [-8.36, 4.38, 36.4], [-1.2, 0.48, 35.36], [-5.46, 3.02, 35.46], [-4.2, 3.85, 35.57], [-0.16, 4.95, 35.3], [-3.02, 3.03, 35.27], [-7.05, 0.61, 35.25], [-0.56, 3.96, 34.17], [-4.31, 5.01, 34.66], [-5.64, 1.91, 33.5], [-3.17, 0.73, 33.12], [-10.14, 0.83, 52.76], [-14.25, 2.31, 52.76], [-9.17, 4.43, 53.06], [-13.28, 4.2, 53.06], [-14.75, 0.33, 52.0], [-10.64, 2.81, 52.0], [-9.38, 3.6, 51.86], [-13.48, 5.03, 51.87], [-0.03, 2.67, 51.71], [-12.33, 0.46, 51.72], [-13.6, 4.21, 50.62], [-9.5, 4.42, 50.62], [-12.13, 2.32, 50.18], [-16.23, 0.81, 50.18], [-15.52, 3.59, 49.34], [-11.41, 5.02, 49.34], [-14.05, 1.73, 48.9], [-9.94, 1.4, 48.9], [-11.3, 3.07, 47.81], [-15.36, 0.02, 47.81], [-14.16, 0.88, 47.69], [-10.07, 2.25, 47.69], [-12.93, 0.05, 47.57], [-8.87, 3.11, 47.57], [-10.18, 1.4, 46.47], [-14.3, 1.71, 46.47], [-8.84, 4.99, 46.13], [-12.95, 3.65, 46.13], [-12.17, 0.89, 45.16], [-16.26, 2.22, 45.16], [-10.82, 4.47, 44.82], [-14.91, 4.16, 44.82], [-16.28, 0.33, 43.72], [-12.14, 2.77, 43.73], [-10.93, 3.62, 43.6], [-15.05, 5.0, 43.6], [-9.7, 2.8, 43.49], [-13.85, 0.36, 43.49], [-15.16, 4.15, 42.39], [-11.07, 4.46, 42.39], [-13.82, 2.24, 42.05], [-9.72, 0.9, 42.05], [-8.94, 3.64, 41.08], [-13.03, 4.97, 41.08], [-15.8, 1.72, 40.74], [-11.68, 1.41, 40.74], [-13.05, 3.07, 39.64], [-8.91, 0.02, 39.64], [-15.91, 0.88, 39.52], [-11.82, 2.25, 39.52], [-14.68, 0.05, 39.41], [-10.62, 3.11, 39.4], [-11.93, 1.39, 38.3], [-16.04, 1.7, 38.28], [-10.48, 4.99, 37.88], [-14.65, 3.61, 37.97], [-13.93, 0.85, 37.02], [-9.69, 2.2, 37.05], [-12.54, 4.31, 36.61], [-0.08, 4.14, 36.52], [-9.47, 0.52, 35.01], [-13.72, 2.6, 35.31], [-12.5, 3.42, 35.44], [-8.24, 5.26, 35.22], [-11.28, 2.6, 35.42], [-15.24, 0.01, 34.98], [-8.11, 4.32, 33.98], [-12.44, 4.35, 34.2], [-14.75, 1.37, 33.23], [-10.18, 1.92, 33.14]], "relaxed_positions_A": [[-6.9, 1.4, 8.29], [-11.01, 0.07, 9.65], [-8.16, 2.71, 9.71], [-9.59, 1.4, 11.03], [-6.82, 4.1, 11.03], [-8.21, 5.49, 12.39], [-10.93, 2.76, 12.41], [-6.84, 1.41, 13.76], [-9.57, 4.09, 13.77], [-10.94, 0.0, 15.13], [-8.21, 2.75, 15.13], [-9.57, 1.4, 16.5], [-6.84, 4.09, 16.5], [-8.21, 0.0, 17.87], [-10.94, 2.75, 17.87], [-6.84, 1.4, 19.24], [-9.57, 4.09, 19.24], [-10.94, 0.0, 20.6], [-8.21, 2.75, 20.6], [-9.57, 1.4, 21.97], [-6.84, 4.09, 21.97], [-8.21, 0.0, 23.34], [-10.94, 2.75, 23.34], [-6.84, 1.4, 24.71], [-9.57, 4.09, 24.71], [-10.94, 0.0, 26.08], [-8.21, 2.75, 26.08], [-9.57, 1.39, 27.42], [-6.8, 4.05, 27.45], [-8.2, 5.45, 28.75], [-10.96, 2.72, 28.76], [-6.88, 1.32, 30.18], [-9.62, 4.1, 30.11], [-10.93, -0.01, 31.53], [-8.4, 2.59, 31.41], [-6.98, 3.73, 32.84], [-7.76, 0.55, 7.43], [-6.04, 2.25, 7.42], [-10.17, 4.77, 8.67], [-8.98, 3.56, 8.81], [-1.43, 1.4, 8.29], [-5.54, 0.07, 9.65], [-2.69, 2.71, 9.71], [-4.12, 1.4, 11.03], [-1.34, 4.1, 11.03], [-2.74, 5.49, 12.39], [-5.46, 2.76, 12.41], [-1.37, 1.41, 13.76], [-4.1, 4.09, 13.77], [-5.47, 0.0, 15.13], [-2.74, 2.75, 15.13], [-4.1, 1.4, 16.5], [-1.37, 4.09, 16.5], [-2.74, 0.0, 17.87], [-5.47, 2.75, 17.87], [-1.37, 1.4, 19.24], [-4.1, 4.09, 19.24], [-5.47, 0.0, 20.6], [-2.74, 2.75, 20.6], [-4.1, 1.4, 21.97], [-1.37, 4.09, 21.97], [-2.74, 0.0, 23.34], [-5.47, 2.75, 23.34], [-1.37, 1.4, 24.71], [-4.1, 4.09, 24.71], [-5.47, 0.0, 26.08], [-2.74, 2.75, 26.08], [-4.09, 1.39, 27.48], [-1.39, 4.13, 27.47], [-2.75, 5.5, 28.94], [-5.44, 2.73, 28.89], [-1.28, 1.5, 30.18], [-4.11, 4.06, 30.39], [-5.65, -0.07, 31.73], [-2.58, 2.76, 31.71], [-1.49, 4.6, 32.79], [-2.29, 0.55, 7.43], [-0.57, 2.25, 7.42], [-4.7, 4.77, 8.67], [-3.51, 3.56, 8.81], [-12.37, 1.4, 8.29], [-0.07, 0.07, 9.65], [-13.64, 2.71, 9.71], [-15.06, 1.4, 11.03], [-12.29, 4.1, 11.03], [-13.68, 5.49, 12.39], [-16.4, 2.76, 12.41], [-12.31, 1.41, 13.76], [-15.04, 4.09, 13.77], [0.0, 0.0, 15.13], [-13.68, 2.75, 15.13], [-15.04, 1.4, 16.5], [-12.31, 4.09, 16.5], [-13.68, 0.0, 17.87], [0.0, 2.75, 17.87], [-12.31, 1.4, 19.24], [-15.04, 4.09, 19.24], [0.0, 0.0, 20.6], [-13.68, 2.75, 20.6], [-15.04, 1.4, 21.97], [-12.31, 4.09, 21.97], [-13.68, 0.0, 23.34], [0.0, 2.75, 23.34], [-12.31, 1.4, 24.71], [-15.04, 4.09, 24.71], [0.0, 0.0, 26.08], [-13.68, 2.75, 26.08], [-15.04, 1.41, 27.43], [-12.31, 4.09, 27.42], [-13.66, 5.5, 28.79], [-16.38, 2.81, 28.78], [-12.31, 1.4, 30.17], [-15.0, 4.11, 30.2], [-16.23, 0.18, 31.51], [-13.6, 2.79, 31.55], [-11.8, 3.68, 32.83], [-13.23, 0.55, 7.43], [-11.51, 2.25, 7.42], [-15.64, 4.77, 8.67], [-14.45, 3.56, 8.81], [-2.0, 0.87, 52.8], [-6.11, 2.35, 52.8], [-1.03, 4.47, 53.1], [-5.14, 4.24, 53.1], [-6.61, 0.37, 52.04], [-2.5, 2.85, 52.04], [-1.24, 3.64, 51.91], [-5.34, 5.07, 51.91], [-8.3, 2.71, 51.75], [-4.19, 0.5, 51.76], [-5.46, 4.25, 50.66], [-1.36, 4.46, 50.66], [-3.99, 2.36, 50.22], [-8.09, 0.84, 50.22], [-7.38, 3.63, 49.38], [-3.27, 5.06, 49.38], [-5.91, 1.77, 48.94], [-1.8, 1.44, 48.94], [-3.16, 3.11, 47.85], [-7.22, 0.06, 47.85], [-6.02, 0.92, 47.73], [-1.93, 2.29, 47.73], [-4.79, 0.09, 47.61], [-0.73, 3.15, 47.61], [-2.04, 1.44, 46.51], [-6.16, 1.75, 46.51], [-0.7, 5.02, 46.17], [-4.81, 3.69, 46.17], [-4.03, 0.93, 45.2], [-8.11, 2.26, 45.21], [-2.68, 4.51, 44.86], [-6.77, 4.2, 44.86], [-8.14, 0.37, 43.77], [-4.0, 2.81, 43.77], [-2.79, 3.66, 43.65], [-6.91, 5.04, 43.64], [-1.56, 2.84, 43.53], [-5.7, 0.4, 43.53], [-7.02, 4.19, 42.43], [-2.93, 4.5, 42.43], [-5.68, 2.28, 42.09], [-1.58, 0.94, 42.09], [-0.8, 3.68, 41.12], [-4.89, 5.01, 41.12], [-7.66, 1.76, 40.78], [-3.54, 1.45, 40.78], [-4.91, 3.11, 39.68], [-0.77, 0.06, 39.68], [-7.77, 0.92, 39.56], [-3.68, 2.29, 39.56], [-6.54, 0.09, 39.45], [-2.48, 3.15, 39.45], [-3.78, 1.44, 38.35], [-7.9, 1.76, 38.34], [-2.22, 5.08, 37.96], [-6.5, 3.71, 37.94], [-5.6, 0.99, 37.07], [-1.7, 2.32, 37.02], [-4.18, 4.4, 37.04], [-8.44, 4.3, 36.46], [-1.3, 0.53, 35.5], [-5.61, 3.09, 35.65], [-4.32, 3.86, 35.65], [-0.23, 5.04, 35.38], [-3.19, 2.98, 35.31], [-7.17, 0.61, 35.43], [-0.64, 4.08, 34.22], [-4.43, 5.0, 34.7], [-5.84, 1.7, 33.7], [-3.28, 0.86, 33.18], [-10.21, 0.87, 52.8], [-14.31, 2.35, 52.8], [-9.24, 4.47, 53.1], [-13.34, 4.24, 53.1], [-14.81, 0.37, 52.04], [-10.71, 2.85, 52.04], [-9.45, 3.64, 51.91], [-13.55, 5.07, 51.91], [-0.09, 2.71, 51.75], [-12.4, 0.5, 51.76], [-13.66, 4.25, 50.66], [-9.56, 4.46, 50.66], [-12.2, 2.36, 50.22], [-16.29, 0.84, 50.22], [-15.59, 3.63, 49.38], [-11.48, 5.06, 49.38], [-14.12, 1.77, 48.94], [-10.01, 1.44, 48.94], [-11.37, 3.11, 47.85], [-15.43, 0.06, 47.85], [-14.22, 0.92, 47.73], [-10.14, 2.29, 47.73], [-12.99, 0.09, 47.61], [-8.93, 3.15, 47.61], [-10.25, 1.44, 46.51], [-14.36, 1.75, 46.51], [-8.91, 5.02, 46.17], [-13.02, 3.69, 46.17], [-12.23, 0.93, 45.2], [-16.32, 2.26, 45.21], [-10.89, 4.51, 44.86], [-14.97, 4.2, 44.86], [-16.35, 0.37, 43.77], [-12.2, 2.81, 43.77], [-11.0, 3.66, 43.65], [-15.11, 5.04, 43.64], [-9.77, 2.84, 43.53], [-13.91, 0.4, 43.53], [-15.23, 4.19, 42.43], [-11.14, 4.5, 42.43], [-13.89, 2.28, 42.09], [-9.79, 0.94, 42.09], [-9.01, 3.68, 41.12], [-13.09, 5.01, 41.12], [-15.87, 1.76, 40.78], [-11.75, 1.45, 40.78], [-13.12, 3.11, 39.68], [-8.98, 0.06, 39.68], [-15.98, 0.92, 39.56], [-11.89, 2.29, 39.56], [-14.75, 0.09, 39.45], [-10.68, 3.15, 39.45], [-12.0, 1.43, 38.35], [-16.11, 1.74, 38.33], [-10.53, 5.01, 37.9], [-14.7, 3.66, 38.0], [-13.97, 0.91, 37.02], [-9.72, 2.16, 37.02], [-12.56, 4.42, 36.71], [-0.13, 4.18, 36.57], [-9.57, 0.42, 35.06], [-13.87, 2.77, 35.49], [-12.58, 3.48, 35.58], [-8.32, 5.2, 35.3], [-11.45, 2.56, 35.61], [-15.34, 0.13, 35.06], [-8.08, 4.31, 34.05], [-12.46, 4.36, 34.31], [-14.76, 1.43, 33.21], [-10.1, 1.86, 33.08]], "largest_force_eV_per_A": 0.103}, "notes_on_the_results": {"warnings": ["Si₃Ge's bare levels, and so the dipole, are those of its partly filled plane, and may be far from a real surface's. So may the line-up, where the crystals hardly bond.", "The joined cell has rearranged, moving an atom of Ag in Ag₂SO₄ by 1.9 Å, and another search could end elsewhere.", "Alone, the slab of Si₃Ge has rearranged, moving an atom of Si by 1.9 Å. Its bare levels are that slab's, and the work is measured against it."]}, "run_times": ["structure search with the learned potential PET-MAD and D3 (260 atoms): 702 s on 16 vCPUs (Intel Xeon).", "r²SCAN+rVV10 potentials and edges of a bulk crystal in our DFT code, 2 runs (4 to 14 atoms): 4 to 7 s each on 16 vCPUs (AMD EPYC).", "HSE06 band edges of a bulk crystal in our DFT code, 2 runs (4 to 14 atoms): 7 to 24 s each on 16 vCPUs (AMD EPYC).", "r²SCAN+rVV10 relaxation of a slab in our DFT code, 3 runs (120 to 260 atoms): 192 to 3,161 s each on 16 vCPUs (AMD EPYC).", "r²SCAN+rVV10 single point of a slab in our DFT code, 3 runs (120 to 260 atoms): 82 to 358 s each on 16 vCPUs (AMD EPYC)."]}